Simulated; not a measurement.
{"formula": "RbTlTeSe4", "space_group": "Cm", "property": "effective masses", "method": {"name": "r²SCAN+rVV10 without spin–orbit coupling or phonons, as the bare bands' conductivity masses, averaged over each edge's carriers at 300 K", "program": "The DFT code and BoltzTraP2 26.3.1", "known_error": "In our tests against HSE06 with spin–orbit coupling, r²SCAN's mean masses were 8% off for the electrons of 12 semiconductors and 13% off for the holes of nine, which were mostly too light."}, "notes": ["A carrier's mass is the harmonic mean over directions.", "The distance to the next band is the least at one k-point, among the states within 0.1 eV of the edge.", "Spin–orbit coupling on its heavy atoms can change the masses markedly.", "Coordinates of k are in the reciprocal axes of the conventional cell.", "The remaining notes are on the crystal's structure and ground state.", "Without spin–orbit coupling, a narrow gap in r²SCAN+rVV10 of a compound of Sb, Te, Hg or Tl can be too wide as well as too narrow."], "caution": "Some of these results are doubtful; see the notes after them.", "structure": {"cell": {"a": 10.76, "b": 8.53, "c": 5.177, "beta": 116.24}, "sites": [["Rb", "2a", 0, 0, 0], ["Tl", "2a", 0.3589, 0, 0.6734], ["Te", "2a", 0.6719, 0, 0.3176], ["Se", "4b", 0.0795, 0.2661, 0.5787], ["Se", "4b", 0.2581, 0.2579, 0.0592]], "relaxed_in": "r²SCAN+rVV10", "starting_structure": "a guess, made by putting other elements into another crystal's structure, and relaxing or resizing it with learned potentials"}, "values": {"electron_mass_mₑ": 0.35, "electron_masses_by_direction_mₑ": {"at 19° from the normal to the bc plane": 0.17, "at 19° from c": 0.7, "along b": 0.83}, "electron_density_of_states_mass_mₑ": 0.72, "effective_density_of_conduction_states_at_300_K_per_cm3": 1.5e+19, "conduction_bottom_at": "near k = (1, 0.43, −0.5)", "distance_to_the_next_conduction_band_eV": 0.62, "hole_mass_mₑ": 0.79, "hole_masses_by_direction_mₑ": {"at 5° from c": 0.55, "along b": 0.75, "at 5° from the normal to the bc plane": 1.6}, "hole_density_of_states_mass_mₑ": 2.0, "effective_density_of_valence_states_at_300_K_per_cm3": 6.8e+19, "valence_top_at": "Γ", "distance_to_the_next_valence_band_eV": 0.38}, "ground_state": {"method": "r²SCAN+rVV10", "program": "dft", "energy_above_hull_meV_per_atom": 3, "magnetic_order": "none"}, "notes_on_the_results": {"notes": ["HSE06 puts the valence top near k = (0.18, 0.34, −0.3), so the holes' masses may differ from these.", "With spin–orbit coupling the valence top is at a point near k = (0.17, 0.31, −0.3), so the holes' masses may differ from these."]}, "run_times": {"this_property": ["r²SCAN+rVV10 single point with band energies, 5 runs (7 atoms, 120 k-points): from 22 s (bands at 78 k-points) to 31 s (bands at 287 k-points) on 16 vCPUs (Intel Xeon), summing to 2.1 min.", "r²SCAN+rVV10 single point with band energies (7 atoms, 120 k-points, bands at 1 k-point): 35 s on 4 vCPUs (Intel Xeon).", "BoltzTraP2, band interpolation and Boltzmann transport (7 atoms, 3 bands, 582 irreducible k-points): 7 s on 4 vCPUs (AMD EPYC).", "Together these used 37 vCPU-minutes."]}}